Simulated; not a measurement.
{"formula": "CuRhSiS4", "space_group": "Imma", "property": "effective masses", "method": {"name": "r²SCAN without spin–orbit coupling or phonons, as the bare bands' conductivity masses, averaged over each edge's carriers at 300 K", "program": "The DFT code and BoltzTraP2 26.3.1", "known_error": "We have no test on the edges of a gap that may lie between d levels, whose masses depend strongly on the functional."}, "notes": ["A carrier's mass is the harmonic mean over directions.", "The distance to the next band is the least at one k-point, among the states within 0.1 eV of the edge.", "Coordinates of k are in the reciprocal axes of the conventional cell.", "The remaining notes are on the crystal's structure and ground state.", "r²SCAN puts Cu's and Ag's filled d levels too high, so such a compound's gap is typically 0.6 to 1.1 eV too narrow, and can close."], "caution": "Some of these results are doubtful; see the notes after them.", "values": {"electron_mass_mₑ": 0.54, "electron_masses_by_direction_mₑ": {"along c": 0.49, "along b": 0.55, "along a": 0.58}, "electron_density_of_states_mass_mₑ": 1.3, "effective_density_of_conduction_states_at_300_K_per_cm3": 3.7e+19, "conduction_bottom_at": "near k = (0.44, 0.56, 0)", "distance_to_the_next_conduction_band_eV": 0.0, "hole_mass_mₑ": 1.2, "hole_masses_by_direction_mₑ": {"along c": 0.84, "along a": 1.1, "along b": 2.3}, "hole_density_of_states_mass_mₑ": 1.8, "effective_density_of_valence_states_at_300_K_per_cm3": 6e+19, "valence_top_at": "near k = (0, 0.13, 0)", "distance_to_the_next_valence_band_eV": 0.0}, "structure": {"cell": {"a": 6.84, "b": 6.992, "c": 9.653}, "sites": [["Cu", "4e", 0, 0.25, 0.6198], ["Rh", "4a", 0, 0, 0], ["Si", "4c", 0.25, 0.25, 0.25], ["S", "8h", 0, 0.0198, 0.2444], ["S", "8i", 0.2308, 0.25, 0.0146]], "relaxed_in": "r²SCAN", "starting_structure": "a guess, made by putting other elements into another crystal's structure, and relaxing or resizing it with learned potentials"}, "ground_state": {"method": "r²SCAN", "program": "dft", "energy_above_hull_meV_per_atom": 0, "magnetic_order": "none"}, "notes_on_the_results": {"notes": ["The valence band comes within 0.02 eV of its top at Γ too.", "HSE06 puts the conduction bottom at Γ, so the electrons' masses may differ from these.", "HSE06 puts the valence top at Γ, so the holes' masses may differ from these."]}, "run_times": {"this_property": ["r²SCAN single point with band energies, 2 runs (14 atoms, 48 k-points): 15 s (bands at 2 k-points) and 20 s (bands at 46 k-points) on 4 vCPUs (AMD EPYC).", "r²SCAN single point with band energies, 5 runs (14 atoms, 48 k-points): from 13 s (bands at 192 k-points) to 22 s (bands at 320 k-points) on 16 vCPUs (AMD EPYC), summing to 89 s.", "BoltzTraP2, band interpolation and Boltzmann transport (14 atoms, 6 bands, 713 irreducible k-points): 20 s on 4 vCPUs (Intel Xeon).", "Together these used 27 vCPU-minutes."]}}